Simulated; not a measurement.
{"formula": "Y4Pd15In", "space_group": "P4/mmm", "property": "plasma frequency and Fermi velocity", "method": {"name": "r²SCAN", "program": "The DFT code and BoltzTraP2 26.3.1", "known_error": "In our tests on 28 metals, its plasma frequencies missed the measured ones by 13% in the median and were mostly too high, most of all in the magnets Fe and FeSn, at 1.7 and 2.6 times the measured."}, "notes": ["BoltzTraP2 interpolated the bands from 2760 irreducible k-points. The sums over the Fermi surface are at 300 K, without spin–orbit coupling. The plasma frequency is Drude's, unscreened. All electrons are taken to have one mean free path λ, which isn't calculated. Correlations that make electrons heavier are left out."], "structure": {"cell": {"a": 4.085, "c": 20.303}, "sites": [["Y", "2g", 0, 0, 0.1962], ["Y", "2g", 0, 0, 0.3991], ["Pd", "1c", 0.5, 0.5, 0], ["Pd", "2e", 0, 0.5, 0.5], ["Pd", "2h", 0.5, 0.5, 0.197], ["Pd", "2h", 0.5, 0.5, 0.3986], ["Pd", "4i", 0, 0.5, 0.0953], ["Pd", "4i", 0, 0.5, 0.298], ["In", "1a", 0, 0, 0]], "relaxed_in": "r²SCAN", "starting_structure": "a guess, made by putting other elements into another crystal's structure, and relaxing or resizing it with learned potentials"}, "values": {"plasma_frequency_eV": 3.54, "rms_fermi_velocity_1e5_m_per_s": 3.93, "resistivity_times_mean_free_path_1e-16_ohm_m2": 19.0, "lowest_plasma_frequency_eV": 2.75, "highest_plasma_frequency_eV": 3.88, "resistivity_times_mean_free_path_along_best_axis_1e-16_ohm_m2": 16.5, "resistivity_times_mean_free_path_along_worst_axis_1e-16_ohm_m2": 27.7}, "ground_state": {"method": "r²SCAN", "program": "dft", "energy_above_hull_meV_per_atom": 7, "magnetic_order": "none"}, "notes_on_the_results": {"notes": ["The plasma frequency is 3.88 eV in the ab plane and 2.75 along c, with a root mean square of 3.54. On their own k-mesh, these sums have 0.53 states per eV and atom at the Fermi level.", "The resistivity times λ is 16.5 × 10⁻¹⁶ Ω m² in the ab plane and 27.7 along c, with a harmonic mean of 19.0."]}, "run_times": {"this_property": ["r²SCAN single point with band energies, 18 runs (20 atoms, 128 k-points): from 29 s (bands at 40 k-points) to 3.3 min (bands at 460 k-points) on 16 vCPUs (Intel Xeon), summing to 24 min.", "BoltzTraP2, band interpolation and Boltzmann transport, 6 runs (20 atoms, 14 bands): from 10 s (40 irreducible k-points) to 87 s (2,760 irreducible k-points) on 4 vCPUs (AMD EPYC), summing to 2.5 min.", "Together these used 6.6 vCPU-hours."]}}